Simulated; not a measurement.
{"series": "Guests in Ta₄N₅, between the sites", "what_changes": "the guest", "about": "These values are gathered from the members' own records, and the series may have further members that aren't given here. A pair of members is compared in the methods that have both. The methods disagree on it if two put it in opposite orders, each by more than any stated margin, and it's otherwise too close to tell if one is within that margin. Signs are counted likewise. A percentage is null where the mean size is within the margin. Agreement between methods doesn't show that they're right.", "quantities": [{"quantity": "the solution energy from the guest's element, in eV", "methods_and_checks": ["Calculated in the DFT code at 0 K, at r²SCAN's structures, which began from a learned potential's search. The other methods are single points. These solution energies haven't been checked against measurements."], "members": [{"member": "Li", "r²SCAN": -1.17, "PBEsol": -1.26, "RPBE": -0.92, "optB86b-vdW": -1.27}, {"member": "Be", "r²SCAN": 0.83, "PBEsol": 0.61, "RPBE": 0.98, "optB86b-vdW": 0.61}, {"member": "Na", "r²SCAN": 0.44, "PBEsol": 0.51, "RPBE": 0.94, "optB86b-vdW": 0.4}, {"member": "Mg", "r²SCAN": -0.39, "PBEsol": -0.45, "RPBE": 0.03, "optB86b-vdW": -0.51}, {"member": "Al", "r²SCAN": 0.43, "PBEsol": 0.24, "RPBE": 0.8, "optB86b-vdW": 0.25}, {"member": "Si", "r²SCAN": 2.75, "PBEsol": 2.08, "RPBE": 2.85, "optB86b-vdW": 2.37}, {"member": "K", "r²SCAN": 4.19, "PBEsol": 4.01, "RPBE": 4.66, "optB86b-vdW": 3.82}, {"member": "Ca", "r²SCAN": 0.29, "PBEsol": -0.01, "RPBE": 0.73, "optB86b-vdW": -0.09}, {"member": "Sc", "r²SCAN": -1.65, "PBEsol": -1.91, "RPBE": -1.17, "optB86b-vdW": -1.87}, {"member": "Ti", "r²SCAN": -1.13, "PBEsol": -1.47, "RPBE": -0.75, "optB86b-vdW": -1.37}, {"member": "V", "r²SCAN": -0.06, "PBEsol": 0.03, "RPBE": 0.54, "optB86b-vdW": 0.09}, {"member": "Cr", "r²SCAN": 1.21, "PBEsol": 1.34, "RPBE": 1.72, "optB86b-vdW": 1.34}, {"member": "Mn", "r²SCAN": 1.23, "PBEsol": 1.7, "RPBE": 1.83, "optB86b-vdW": 1.62}, {"member": "Fe", "r²SCAN": 1.89, "PBEsol": 1.96, "RPBE": 2.21, "optB86b-vdW": 1.94}, {"member": "Co", "r²SCAN": 1.78, "PBEsol": 2.13, "RPBE": 2.33, "optB86b-vdW": 2.09}, {"member": "Ni", "r²SCAN": 2.18, "PBEsol": 1.86, "RPBE": 2.19, "optB86b-vdW": 1.89}, {"member": "Cu", "r²SCAN": 2.53, "PBEsol": 2.41, "RPBE": 2.72, "optB86b-vdW": 2.4}, {"member": "Zn", "r²SCAN": 2.26, "PBEsol": 2.15, "RPBE": 2.59, "optB86b-vdW": 2.18}, {"member": "Ga", "r²SCAN": 3.12, "PBEsol": 2.81, "RPBE": 3.39, "optB86b-vdW": 2.95}, {"member": "Ge", "r²SCAN": 5.03, "PBEsol": 4.3, "RPBE": 4.96, "optB86b-vdW": 4.52}, {"member": "Y", "r²SCAN": 0.09, "PBEsol": -0.29, "RPBE": 0.36, "optB86b-vdW": -0.3}, {"member": "Zr", "note": "In its lowest form the guest has taken a host atom's site, and pushed that atom out.", "r²SCAN": -0.72, "PBEsol": -1.0, "RPBE": -0.38, "optB86b-vdW": -0.91}, {"member": "Nb", "r²SCAN": 0.57, "PBEsol": 0.13, "RPBE": 0.78, "optB86b-vdW": 0.24}, {"member": "Mo", "r²SCAN": 2.03, "PBEsol": 1.66, "RPBE": 2.24, "optB86b-vdW": 1.75}, {"member": "Ru", "r²SCAN": 3.59, "PBEsol": 3.41, "RPBE": 3.82, "optB86b-vdW": 3.42}, {"member": "Rh", "r²SCAN": 3.02, "PBEsol": 2.95, "RPBE": 3.11, "optB86b-vdW": 2.9}, {"member": "Ag", "r²SCAN": 4.45, "PBEsol": 4.37, "RPBE": 4.62, "optB86b-vdW": 4.33}, {"member": "Cd", "r²SCAN": 4.37, "PBEsol": 4.32, "RPBE": 4.71, "optB86b-vdW": 4.3}, {"member": "In", "note": "In its lowest form the guest has taken a host atom's site, and pushed that atom out.", "r²SCAN": 4.61, "PBEsol": 4.73, "RPBE": 5.1, "optB86b-vdW": 4.76}, {"member": "Sn", "r²SCAN": 5.37, "PBEsol": 5.39, "RPBE": 5.56, "optB86b-vdW": 5.34}, {"member": "Sb", "note": "In its lowest form the guest has taken a host atom's site, and pushed that atom out. A structure with a host atom further away lies about 0.2 eV lower, and isn't counted. Its own record lists a doubt.", "r²SCAN": 7.44, "PBEsol": 6.61, "RPBE": 7.11, "optB86b-vdW": 6.78}, {"member": "La", "note": "In its lowest form the guest has taken a host atom's site, and pushed that atom out.", "r²SCAN": 2.59, "PBEsol": 2.52, "RPBE": 2.63, "optB86b-vdW": 2.38}, {"member": "Hf", "note": "In its lowest form the guest has taken a host atom's site, and pushed that atom out.", "r²SCAN": -0.82, "PBEsol": -1.0, "RPBE": -0.38, "optB86b-vdW": -0.95}, {"member": "W", "r²SCAN": 2.94, "PBEsol": 2.33, "RPBE": 2.99, "optB86b-vdW": 2.44}, {"member": "Re", "r²SCAN": 3.78, "PBEsol": 3.31, "RPBE": 3.89, "optB86b-vdW": 3.4}, {"member": "Os", "r²SCAN": 4.84, "PBEsol": 4.5, "RPBE": 4.96, "optB86b-vdW": 4.54}, {"member": "Ir", "r²SCAN": 4.45, "PBEsol": 4.33, "RPBE": 4.44, "optB86b-vdW": 4.25}, {"member": "Pt", "r²SCAN": 4.63, "PBEsol": 4.46, "RPBE": 4.61, "optB86b-vdW": 4.41}, {"member": "Au", "note": "A structure with a host atom further away lies about 0.2 eV lower, and isn't counted. Its own record lists a doubt.", "r²SCAN": 6.15, "PBEsol": 5.88, "RPBE": 6.09, "optB86b-vdW": 5.85}, {"member": "Bi", "note": "In its lowest form the guest has taken a host atom's site, and pushed that atom out.", "r²SCAN": 7.89, "PBEsol": 7.62, "RPBE": 7.7, "optB86b-vdW": 7.54}], "agreement": {"margin": 0.05, "PBEsol against r²SCAN": {"on_each_member's_sign": {"agree": 37, "disagree": 1, "too_close_to_tell": 2}, "on_each_pair's_order": {"agree": 745, "disagree": 20, "too_close_to_tell": 15}, "mean_difference": -0.194, "mean_absolute_difference_as_percent_of_the_mean_size": 9.5, "mean_absolute_difference_in_changes_between_members_as_percent_of_their_mean_size": 10.6}, "RPBE against r²SCAN": {"on_each_member's_sign": {"agree": 38, "disagree": 1, "too_close_to_tell": 1}, "on_each_pair's_order": {"agree": 750, "disagree": 12, "too_close_to_tell": 18}, "mean_difference": 0.239, "mean_absolute_difference_as_percent_of_the_mean_size": 10.0, "mean_absolute_difference_in_changes_between_members_as_percent_of_their_mean_size": 9.2}, "optB86b-vdW against r²SCAN": {"on_each_member's_sign": {"agree": 37, "disagree": 3}, "on_each_pair's_order": {"agree": 754, "disagree": 9, "too_close_to_tell": 17}, "mean_difference": -0.18, "mean_absolute_difference_as_percent_of_the_mean_size": 8.8, "mean_absolute_difference_in_changes_between_members_as_percent_of_their_mean_size": 8.5}}}, {"quantity": "the migration barrier as an interstitial, along the easiest direction, in eV", "methods_and_checks": ["Calculated in the DFT code at 0 K, at r²SCAN's structures, which began from a learned potential's search. The other methods are single points. Interstitials' barriers in compounds haven't been checked against measurements."], "members": [{"member": "Li", "note": "Its own record lists a doubt.", "r²SCAN": 5.32, "PBEsol": 5.77, "RPBE": 5.09, "optB86b-vdW": 5.53}, {"member": "Be", "note": "Its own record lists a doubt.", "r²SCAN": 4.58, "PBEsol": 4.96, "RPBE": 4.4, "optB86b-vdW": 4.74}, {"member": "Na", "note": "Its own record lists a doubt.", "r²SCAN": 5.35, "PBEsol": 5.94, "RPBE": 5.22, "optB86b-vdW": 5.64}, {"member": "Mg", "note": "Its own record lists a doubt.", "r²SCAN": 4.48, "PBEsol": 4.94, "RPBE": 4.38, "optB86b-vdW": 4.69}, {"member": "Al", "r²SCAN": 4.65, "PBEsol": 5.14, "RPBE": 4.51, "optB86b-vdW": 4.89}, {"member": "Si", "r²SCAN": 4.37, "PBEsol": 4.85, "RPBE": 4.28, "optB86b-vdW": 4.61}, {"member": "K", "r²SCAN": 5.33, "PBEsol": 5.63, "RPBE": 5.01, "optB86b-vdW": 5.44}, {"member": "Ca", "r²SCAN": 5.04, "PBEsol": 5.67, "RPBE": 4.87, "optB86b-vdW": 5.4}, {"member": "Sc", "note": "Its own record lists a doubt.", "r²SCAN": 5.05, "PBEsol": 5.64, "RPBE": 4.91, "optB86b-vdW": 5.37}, {"member": "Ti", "r²SCAN": 5.18, "PBEsol": 5.43, "RPBE": 4.89, "optB86b-vdW": 5.23}, {"member": "V", "r²SCAN": 5.19, "PBEsol": 5.18, "RPBE": 4.7, "optB86b-vdW": 5.01}, {"member": "Cr", "note": "Its own record lists a doubt.", "r²SCAN": 4.45, "PBEsol": 5.03, "RPBE": 4.43, "optB86b-vdW": 4.76}, {"member": "Mn", "r²SCAN": 4.86, "PBEsol": 4.68, "RPBE": 4.27, "optB86b-vdW": 4.57}, {"member": "Fe", "note": "Its own record lists a doubt.", "r²SCAN": 4.74, "PBEsol": 4.69, "RPBE": 4.25, "optB86b-vdW": 4.57}, {"member": "Co", "note": "Its own record lists a doubt.", "r²SCAN": 4.77, "PBEsol": 4.5, "RPBE": 4.12, "optB86b-vdW": 4.41}, {"member": "Ni", "r²SCAN": 4.83, "PBEsol": 5.41, "RPBE": 4.74, "optB86b-vdW": 5.16}, {"member": "Cu", "note": "Its own record lists a doubt.", "r²SCAN": 4.18, "PBEsol": 4.69, "RPBE": 4.04, "optB86b-vdW": 4.44}, {"member": "Zn", "r²SCAN": 4.93, "PBEsol": 5.42, "RPBE": 4.76, "optB86b-vdW": 5.18}, {"member": "Ga", "note": "Its own record lists a doubt.", "r²SCAN": 3.88, "PBEsol": 4.29, "RPBE": 3.71, "optB86b-vdW": 3.99}, {"member": "Ge", "note": "Its own record lists a doubt.", "r²SCAN": 3.61, "PBEsol": 3.99, "RPBE": 3.25, "optB86b-vdW": 3.64}, {"member": "Y", "note": "Its own record lists a doubt.", "r²SCAN": 4.74, "PBEsol": 5.46, "RPBE": 4.64, "optB86b-vdW": 5.16}, {"member": "Zr", "note": "In its lowest form the guest has taken a host atom's site, and pushed that atom out.", "r²SCAN": 5.36, "PBEsol": 5.8, "RPBE": 5.14, "optB86b-vdW": 5.54}, {"member": "Nb", "r²SCAN": 5.06, "PBEsol": 5.59, "RPBE": 4.94, "optB86b-vdW": 5.34}, {"member": "Mo", "r²SCAN": 4.83, "PBEsol": 5.34, "RPBE": 4.67, "optB86b-vdW": 5.08}, {"member": "Ru", "note": "Its own record lists a doubt.", "r²SCAN": 4.05, "PBEsol": 4.26, "RPBE": 3.57, "optB86b-vdW": 4.1}, {"member": "Rh", "r²SCAN": 4.3, "PBEsol": 4.67, "RPBE": 4.09, "optB86b-vdW": 4.48}, {"member": "Ag", "note": "Its own record lists a doubt.", "r²SCAN": 3.96, "PBEsol": 4.45, "RPBE": 3.82, "optB86b-vdW": 4.21}, {"member": "Cd", "note": "Its own record lists a doubt.", "r²SCAN": 3.77, "PBEsol": 4.37, "RPBE": 3.71, "optB86b-vdW": 4.1}, {"member": "In", "note": "In its lowest form the guest has taken a host atom's site, and pushed that atom out. Its own record lists a doubt.", "r²SCAN": 4.28, "PBEsol": 4.51, "RPBE": 4.03, "optB86b-vdW": 4.29}, {"member": "Sn", "r²SCAN": 4.81, "PBEsol": 4.79, "RPBE": 4.62, "optB86b-vdW": 4.77}, {"member": "Sb", "note": "In its lowest form the guest has taken a host atom's site, and pushed that atom out. A structure with a host atom further away lies about 0.2 eV lower, and isn't counted. Its own record lists a doubt.", "r²SCAN": 3.94, "PBEsol": 4.39, "RPBE": 3.86, "optB86b-vdW": 4.16}, {"member": "La", "note": "In its lowest form the guest has taken a host atom's site, and pushed that atom out. Its own record lists a doubt.", "r²SCAN": 5.14, "PBEsol": 5.37, "RPBE": 4.98, "optB86b-vdW": 5.19}, {"member": "Hf", "note": "In its lowest form the guest has taken a host atom's site, and pushed that atom out.", "r²SCAN": 5.39, "PBEsol": 5.81, "RPBE": 5.19, "optB86b-vdW": 5.59}, {"member": "W", "r²SCAN": 4.72, "PBEsol": 5.27, "RPBE": 4.6, "optB86b-vdW": 5.02}, {"member": "Re", "note": "Its own record lists a doubt.", "r²SCAN": 4.55, "PBEsol": 5.13, "RPBE": 4.45, "optB86b-vdW": 4.89}, {"member": "Os", "r²SCAN": 3.84, "PBEsol": 4.4, "RPBE": 3.61, "optB86b-vdW": 4.13}, {"member": "Ir", "r²SCAN": 4.26, "PBEsol": 4.83, "RPBE": 4.12, "optB86b-vdW": 4.6}, {"member": "Pt", "r²SCAN": 4.16, "PBEsol": 4.65, "RPBE": 4.02, "optB86b-vdW": 4.43}, {"member": "Au", "note": "A structure with a host atom further away lies about 0.2 eV lower, and isn't counted. Its own record lists a doubt.", "r²SCAN": 4.09, "PBEsol": 4.27, "RPBE": 3.7, "optB86b-vdW": 4.16}, {"member": "Bi", "note": "In its lowest form the guest has taken a host atom's site, and pushed that atom out. Its own record lists a doubt.", "r²SCAN": 4.86, "PBEsol": 4.8, "RPBE": 4.53, "optB86b-vdW": 4.68}], "agreement": {"margin": 0.05, "PBEsol against r²SCAN": {"on_each_member's_sign": {"agree": 40, "disagree": 0}, "on_each_pair's_order": {"agree": 633, "disagree": 69, "too_close_to_tell": 78}, "mean_difference": 0.378, "mean_absolute_difference_as_percent_of_the_mean_size": 8.8, "mean_absolute_difference_in_changes_between_members_as_percent_of_their_mean_size": 44.0}, "RPBE against r²SCAN": {"on_each_member's_sign": {"agree": 40, "disagree": 0}, "on_each_pair's_order": {"agree": 682, "disagree": 31, "too_close_to_tell": 67}, "mean_difference": -0.219, "mean_absolute_difference_as_percent_of_the_mean_size": 4.7, "mean_absolute_difference_in_changes_between_members_as_percent_of_their_mean_size": 26.7}, "optB86b-vdW against r²SCAN": {"on_each_member's_sign": {"agree": 40, "disagree": 0}, "on_each_pair's_order": {"agree": 659, "disagree": 49, "too_close_to_tell": 72}, "mean_difference": 0.157, "mean_absolute_difference_as_percent_of_the_mean_size": 4.7, "mean_absolute_difference_in_changes_between_members_as_percent_of_their_mean_size": 34.6}}}]}